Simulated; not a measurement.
{"material": "Fd-3m Ge(110) on Pnma SrH₂(100)", "family": "junctions of semiconductors and insulators", "design": {"substrate": "SrH2", "film": "Ge", "fit": 1}, "method": "One abrupt interface between two stoichiometric slabs in vacuum, at 0 K, with the film strained to the substrate. Indices are on the axes of each space group's standard setting. Each crystal was relaxed beforehand in r²SCAN+rVV10 in VASP. The learned potential PET-MAD ranked its faces and endings, and with D3 chose the arrangement, and but for magnetic metals and some other magnets set the film's thinning and inner displacements and each slab's far face, which DFT holds as they are. r²SCAN+rVV10 in our DFT code (PAW, 480 eV, dipole correction) relaxed up to 6 Å on each side of the interface, and the same atoms of each slab alone, for up to three pairs of endings. The values are those of the pair with the highest work of separation less the cost of its two cuts, which is the potential's less what the bare slabs gain in DFT. Band edges are those of the unstrained bulk crystals in HSE06, plus any spin–orbit shift from r²SCAN in VASP, lined up by the atoms' potentials in each slab's middle, and followed to the interface along any field there.", "check_against_measurements": {"summary": "The valence offsets were compared with published measurements on 103 pairs, whatever face was measured, and the conduction offsets on 40, many of them derived from measured gaps. They were 0.91 and 0.93 eV off (root mean square). Half of the valence offsets were within 0.38 eV, but 19 missed by over 1 eV, and the worst by 3.9 eV. Sorted afterwards, those with a face that is said to be made neutral by a partly filled plane, or with a warning of a field, did no better than predicting no change, and those with a gap of over 6 eV were about 1.2 eV off. The work and the dipole are unchecked. About a fifth of the library was added after this comparison: most of its magnets, ordered alloys and semimetals, every crystal of over 24 atoms, and those with Pr, Nd or a noble gas.", "properties": {"valence offset": {"bar": "missed, with a mean error in a change of 0.92 eV, against a bar of 0.35 and 1.76 for predicting no change", "least_change_taken_as_resolved": "0.95 eV"}, "conduction offset": {"bar": "missed, with a mean error in a change of 0.70 eV, against a bar of 0.35 and 1.42 for predicting no change", "least_change_taken_as_resolved": "0.95 eV"}}}, "known_limit": "Our DFT code often warns that a k-mesh, which is shifted off Γ, lacks the crystal's symmetry. For 107 bulk crystals with that warning, the HSE06 gaps were within 0.1 eV of VASP's. Its effect on the slabs is untested.", "warnings": ["Nothing tests how far the two crystals would react in time, or whether this interface could be grown. Other faces, endings or oxygen contents can give very different values."], "caution": "Some of these results are doubtful; see the notes after them.", "substrate": {"formula": "SrH2", "space_group": "Pnma", "lattice_lengths_A": [6.319, 3.831, 7.287], "face": "(100)", "cells_in_the_ending": 1, "outer_planes_before_relaxing": "H, H at 0.8 Å, Sr₂ at 1.4 Å, H at 2.1 Å", "on_the_relaxed_bare_face": "each element's outermost atom lies at a depth of 0.0 Å for H and 0.9 Å for Sr", "hse06_gap_eV": 4.21, "r2scan_rvv10_gap_without_spin_orbit_coupling_eV": 3.66, "spin_orbit_coupling_included": true, "bare_ionisation_energy_eV": 5.83, "bare_electron_affinity_eV": 1.62}, "film": {"formula": "Ge", "space_group": "Fd-3m", "lattice_lengths_A": [5.658, 5.658, 5.658], "face": "(110)", "cells_in_the_ending": 1, "outer_planes_before_relaxing": "Ge₂, Ge₂ at 2.0 Å", "note": "The lattice lengths are the unstrained crystal's, and the bare levels the strained film's.", "hse06_gap_eV": 0.67, "r2scan_rvv10_gap_without_spin_orbit_coupling_eV": 0.44, "spin_orbit_coupling_included": true, "bare_ionisation_energy_eV": 4.54, "bare_electron_affinity_eV": 3.87}, "fit": "4 cells of Ge(110) on 3 of SrH₂(100), with [1-10] along [010], in 83.8 Å² and 204 atoms; the film is strained by −3.4% and −4.2% in the plane and +2.8% along its normal", "values": {"valence_offset_eV": 1.55, "conduction_offset_eV": -1.98, "work_of_separation_J_per_m2": 1.24, "shortest_distance_across_A": 1.6, "interface_dipole_eV": 0.26, "alignment": "straddling (type I), with the lower conduction edge in Ge and the higher valence edge in Ge"}, "standard_errors": {}, "definitions": {"valence_offset_eV": "The film's valence edge less the substrate's.", "conduction_offset_eV": "The film's conduction edge less the substrate's.", "work_of_separation_J_per_m2": "The energy to part the interface into two relaxed slabs, with the film still strained.", "shortest_distance_across_A": "The shortest distance between an atom of the substrate and one of the film.", "interface_dipole_eV": "How far joining raises the film's levels against the substrate's, from where a common vacuum level puts them."}, "search": ["the learned potential PET-MAD, with D3's dispersion, relaxed 32 placings, and has a work of separation of 1.40 J/m² for this one", "SrH₂ ends, before relaxing and in one cell of its face, in H, H at 0.8 Å, Sr₂ at 1.4 Å, H at 2.1 Å", "Ge ends, before relaxing and in one cell of its face, in Ge₂, Ge₂ at 2.0 Å", "the far face of Ge, away from the interface, is capped with hydrogen, which the count of atoms includes"], "other_endings": [], "bonding": "shortest distance across 1.60 Å (Ge–H, the film's atom first); contacts within 1.17 times their covalent radii and 0.7 Å of both atoms' shortest: Ge–H 3.6 per nm² at 1.60–1.61 Å, Ge–Sr 11.9 per nm² at 3.14–3.65 Å", "structure": {"cell_A": [[3.831, 0.0, 0.0], [0.0, 21.86, 0.0], [0.0, 0.0, 56.0]], "symbols": "H H Sr Sr H H H H Sr Sr H H H H Sr Sr H H H H Sr Sr H H H H Sr Sr H H H H Sr Sr H H H H Sr Sr H H H H Sr Sr H H H H Sr Sr H H H H Sr Sr H H H H Sr Sr H H H H Sr Sr H H H H Sr Sr H H H H Sr Sr H H H H Sr Sr H H H H Sr Sr H H H H Sr Sr H H H H Sr Sr H H Ge Ge Ge Ge Ge Ge Ge Ge Ge Ge Ge Ge Ge Ge Ge Ge Ge Ge Ge Ge Ge Ge H H Ge Ge Ge Ge Ge Ge Ge Ge Ge Ge Ge Ge Ge Ge Ge Ge Ge Ge Ge Ge Ge Ge H H Ge Ge Ge Ge Ge Ge Ge Ge Ge Ge Ge Ge Ge Ge Ge Ge Ge Ge Ge Ge Ge Ge H H Ge Ge Ge Ge Ge Ge Ge Ge Ge Ge Ge Ge Ge Ge Ge Ge Ge Ge Ge Ge Ge Ge H H", "substrate_atoms": 108, "positions_from_the_learned_potential_A": [[2.88, 4.98, 7.37], [2.88, 0.63, 7.65], [0.97, 6.36, 8.24], [2.88, 2.85, 8.59], [0.96, 4.08, 9.18], [0.96, 1.27, 9.83], [2.88, 5.96, 10.21], [2.88, 3.11, 11.0], [0.96, 4.47, 11.57], [2.88, 0.79, 11.66], [0.96, 6.77, 12.31], [0.96, 2.35, 13.03], [2.87, 4.94, 13.37], [2.87, 0.52, 14.12], [0.96, 6.47, 14.72], [2.87, 2.82, 14.85], [0.96, 4.16, 15.44], [0.96, 1.3, 16.19], [2.87, 5.99, 16.53], [2.87, 3.13, 17.28], [0.96, 4.46, 17.88], [2.87, 0.82, 18.01], [0.96, 6.77, 18.6], [0.96, 2.35, 19.35], [2.87, 4.94, 19.69], [2.81, 0.51, 20.45], [1.07, 6.48, 21.07], [2.94, 2.84, 21.13], [1.05, 4.16, 21.64], [1.01, 1.52, 22.32], [3.05, 5.74, 22.68], [3.01, 3.04, 23.65], [1.13, 4.46, 24.0], [2.49, 0.68, 24.21], [1.25, 6.72, 24.0], [1.62, 2.85, 25.94], [2.88, 12.27, 7.37], [2.88, 7.91, 7.65], [0.97, 13.65, 8.24], [2.88, 10.14, 8.59], [0.96, 11.37, 9.18], [0.96, 8.55, 9.83], [2.88, 13.25, 10.21], [2.88, 10.4, 11.0], [0.96, 11.76, 11.57], [2.88, 8.08, 11.66], [0.96, 14.06, 12.31], [0.96, 9.63, 13.03], [2.87, 12.23, 13.37], [2.87, 7.8, 14.12], [0.96, 13.75, 14.72], [2.87, 10.11, 14.85], [0.96, 11.45, 15.44], [0.96, 8.58, 16.19], [2.87, 13.28, 16.53], [2.87, 10.41, 17.28], [0.96, 11.75, 17.88], [2.87, 8.11, 18.01], [0.96, 14.06, 18.6], [0.96, 9.63, 19.35], [2.87, 12.23, 19.69], [2.97, 7.81, 20.46], [0.93, 13.69, 21.09], [2.96, 10.13, 21.19], [1.03, 11.4, 21.78], [1.1, 8.72, 22.42], [2.88, 12.96, 22.66], [3.11, 10.34, 23.7], [1.22, 11.74, 24.17], [3.18, 7.93, 24.22], [0.94, 14.0, 23.68], [3.37, 11.82, 25.97], [2.88, 19.55, 7.37], [2.88, 15.2, 7.65], [0.97, 20.94, 8.24], [2.88, 17.42, 8.59], [0.96, 18.66, 9.18], [0.96, 15.84, 9.83], [2.88, 20.53, 10.21], [2.88, 17.68, 11.0], [0.96, 19.04, 11.57], [2.88, 15.36, 11.66], [0.96, 21.34, 12.31], [0.96, 16.92, 13.03], [2.87, 19.51, 13.37], [2.87, 15.09, 14.12], [0.96, 21.04, 14.72], [2.87, 17.4, 14.85], [0.96, 18.73, 15.44], [0.96, 15.87, 16.19], [2.87, 20.56, 16.53], [2.87, 17.7, 17.28], [0.96, 19.04, 17.88], [2.87, 15.39, 18.01], [0.96, 21.34, 18.6], [0.96, 16.92, 19.35], [2.87, 19.51, 19.69], [2.83, 15.09, 20.53], [0.85, 21.05, 21.12], [2.73, 17.47, 21.14], [0.8, 18.73, 21.72], [0.85, 16.07, 22.35], [2.62, 20.26, 22.72], [2.59, 17.62, 23.62], [0.61, 19.04, 24.12], [2.84, 15.24, 23.91], [0.6, 21.34, 23.78], [3.74, 16.95, 25.8], [1.76, 9.32, 47.43], [3.67, 10.74, 47.43], [3.68, 12.04, 45.39], [1.76, 13.48, 45.39], [1.76, 9.31, 43.33], [3.67, 10.74, 43.33], [3.67, 12.04, 41.28], [1.76, 8.0, 41.28], [1.76, 9.31, 39.23], [3.67, 10.74, 39.22], [3.67, 12.04, 37.17], [1.76, 13.47, 37.17], [1.76, 9.31, 35.11], [3.67, 10.74, 35.11], [3.67, 12.04, 33.05], [1.76, 8.0, 33.05], [1.71, 9.27, 30.97], [3.63, 10.69, 31.05], [3.62, 12.04, 29.07], [1.72, 13.48, 28.96], [1.52, 9.22, 26.67], [3.44, 10.67, 27.08], [1.76, 8.35, 48.62], [3.67, 11.71, 48.63], [1.76, 3.86, 47.43], [3.67, 5.27, 47.43], [3.68, 6.58, 45.39], [1.76, 8.01, 45.39], [1.76, 3.85, 43.33], [3.67, 5.27, 43.33], [3.67, 6.58, 41.28], [1.76, 2.54, 41.28], [1.76, 3.84, 39.23], [3.67, 5.27, 39.22], [3.67, 6.58, 37.17], [1.76, 8.0, 37.17], [1.76, 3.84, 35.11], [3.67, 5.27, 35.11], [3.67, 6.58, 33.05], [1.76, 2.54, 33.05], [1.76, 3.88, 31.03], [3.66, 5.32, 30.96], [3.55, 6.58, 28.84], [1.63, 8.04, 28.84], [1.63, 3.92, 27.14], [3.52, 5.38, 26.7], [1.76, 2.88, 48.62], [3.67, 6.24, 48.63], [1.76, 20.25, 47.43], [3.67, 21.67, 47.43], [3.68, 1.11, 45.39], [1.76, 2.55, 45.39], [1.76, 20.24, 43.33], [3.67, 21.67, 43.33], [3.67, 1.11, 41.28], [1.76, 18.93, 41.28], [1.76, 20.24, 39.23], [3.67, 21.67, 39.22], [3.67, 1.11, 37.17], [1.76, 2.54, 37.17], [1.76, 20.24, 35.11], [3.67, 21.67, 35.11], [3.67, 1.11, 33.05], [1.76, 18.93, 33.05], [1.79, 20.21, 30.97], [3.71, 21.64, 31.01], [3.74, 1.03, 28.93], [1.8, 2.47, 29.07], [2.12, 20.2, 26.71], [0.21, 21.77, 26.8], [1.76, 19.28, 48.62], [3.67, 0.78, 48.63], [1.76, 14.79, 47.43], [3.67, 16.2, 47.43], [3.68, 17.51, 45.39], [1.76, 18.94, 45.39], [1.76, 14.78, 43.33], [3.67, 16.2, 43.33], [3.67, 17.51, 41.28], [1.76, 13.47, 41.28], [1.76, 14.77, 39.23], [3.67, 16.2, 39.22], [3.67, 17.51, 37.17], [1.76, 18.93, 37.17], [1.76, 14.77, 35.11], [3.67, 16.2, 35.11], [3.67, 17.51, 33.05], [1.76, 13.47, 33.05], [1.78, 14.8, 31.0], [3.7, 16.23, 31.0], [3.79, 17.55, 28.96], [1.89, 19.0, 28.83], [1.77, 14.5, 26.75], [3.72, 16.0, 27.08], [1.76, 13.81, 48.62], [3.67, 17.17, 48.63]], "relaxed_positions_A": [[2.88, 4.98, 7.37], [2.88, 0.63, 7.65], [0.97, 6.36, 8.24], [2.88, 2.85, 8.59], [0.96, 4.08, 9.18], [0.96, 1.27, 9.83], [2.88, 5.96, 10.21], [2.88, 3.11, 11.0], [0.96, 4.47, 11.57], [2.88, 0.79, 11.66], [0.96, 6.77, 12.31], [0.96, 2.35, 13.03], [2.87, 4.94, 13.37], [2.87, 0.52, 14.12], [0.96, 6.47, 14.72], [2.87, 2.82, 14.85], [0.96, 4.16, 15.44], [0.96, 1.3, 16.19], [2.87, 5.99, 16.53], [2.87, 3.13, 17.28], [0.96, 4.46, 17.88], [2.87, 0.82, 18.01], [0.96, 6.77, 18.6], [0.96, 2.35, 19.35], [2.87, 4.94, 19.69], [2.83, 0.53, 20.46], [1.07, 6.48, 21.04], [2.95, 2.85, 21.12], [1.05, 4.15, 21.65], [0.98, 1.46, 22.39], [3.06, 5.76, 22.7], [3.01, 3.03, 23.68], [1.13, 4.47, 23.99], [2.57, 0.69, 24.2], [1.24, 6.72, 24.04], [1.56, 2.79, 25.98], [2.88, 12.27, 7.37], [2.88, 7.91, 7.65], [0.97, 13.65, 8.24], [2.88, 10.14, 8.59], [0.96, 11.37, 9.18], [0.96, 8.55, 9.83], [2.88, 13.25, 10.21], [2.88, 10.4, 11.0], [0.96, 11.76, 11.57], [2.88, 8.08, 11.66], [0.96, 14.06, 12.31], [0.96, 9.63, 13.03], [2.87, 12.23, 13.37], [2.87, 7.8, 14.12], [0.96, 13.75, 14.72], [2.87, 10.11, 14.85], [0.96, 11.45, 15.44], [0.96, 8.58, 16.19], [2.87, 13.28, 16.53], [2.87, 10.41, 17.28], [0.96, 11.75, 17.88], [2.87, 8.11, 18.01], [0.96, 14.06, 18.6], [0.96, 9.63, 19.35], [2.87, 12.23, 19.69], [2.96, 7.82, 20.45], [0.93, 13.69, 21.07], [2.95, 10.12, 21.19], [1.03, 11.4, 21.78], [1.11, 8.69, 22.43], [2.88, 12.98, 22.69], [3.11, 10.33, 23.73], [1.21, 11.73, 24.16], [3.16, 7.92, 24.22], [0.94, 14.0, 23.71], [3.36, 11.82, 26.01], [2.88, 19.55, 7.37], [2.88, 15.2, 7.65], [0.97, 20.94, 8.24], [2.88, 17.42, 8.59], [0.96, 18.66, 9.18], [0.96, 15.84, 9.83], [2.88, 20.53, 10.21], [2.88, 17.68, 11.0], [0.96, 19.04, 11.57], [2.88, 15.36, 11.66], [0.96, 21.34, 12.31], [0.96, 16.92, 13.03], [2.87, 19.51, 13.37], [2.87, 15.09, 14.12], [0.96, 21.04, 14.72], [2.87, 17.4, 14.85], [0.96, 18.73, 15.44], [0.96, 15.87, 16.19], [2.87, 20.56, 16.53], [2.87, 17.7, 17.28], [0.96, 19.04, 17.88], [2.87, 15.39, 18.01], [0.96, 21.34, 18.6], [0.96, 16.92, 19.35], [2.87, 19.51, 19.69], [2.84, 15.09, 20.54], [0.88, 21.06, 21.06], [2.75, 17.45, 21.11], [0.82, 18.75, 21.7], [0.86, 16.08, 22.36], [2.66, 20.38, 22.76], [2.6, 17.63, 23.62], [0.64, 19.01, 24.08], [2.85, 15.24, 23.9], [0.66, 21.34, 23.98], [3.73, 16.97, 25.8], [1.74, 9.33, 47.45], [3.65, 10.75, 47.45], [3.65, 12.05, 45.4], [1.74, 13.49, 45.4], [1.74, 9.33, 43.35], [3.65, 10.75, 43.35], [3.65, 12.05, 41.3], [1.73, 8.02, 41.3], [1.73, 9.32, 39.24], [3.65, 10.75, 39.24], [3.65, 12.05, 37.19], [1.73, 13.48, 37.19], [1.73, 9.32, 35.13], [3.65, 10.75, 35.13], [3.65, 12.05, 33.07], [1.73, 8.02, 33.07], [1.69, 9.27, 30.99], [3.62, 10.7, 31.06], [3.62, 12.06, 29.09], [1.72, 13.48, 28.96], [1.52, 9.22, 26.71], [3.43, 10.67, 27.11], [1.74, 8.36, 48.64], [3.65, 11.72, 48.64], [1.74, 3.87, 47.45], [3.65, 5.29, 47.45], [3.65, 6.59, 45.4], [1.74, 8.03, 45.4], [1.74, 3.86, 43.35], [3.65, 5.29, 43.35], [3.65, 6.59, 41.3], [1.73, 2.55, 41.3], [1.73, 3.86, 39.24], [3.65, 5.29, 39.24], [3.65, 6.59, 37.19], [1.73, 8.02, 37.19], [1.73, 3.86, 35.13], [3.65, 5.29, 35.13], [3.65, 6.59, 33.07], [1.73, 2.55, 33.07], [1.73, 3.88, 31.05], [3.64, 5.32, 30.98], [3.53, 6.57, 28.86], [1.61, 8.03, 28.88], [1.57, 3.9, 27.14], [3.47, 5.37, 26.71], [1.74, 2.9, 48.64], [3.65, 6.25, 48.64], [1.74, 20.26, 47.45], [3.65, 21.68, 47.45], [3.65, 1.12, 45.4], [1.74, 2.56, 45.4], [1.74, 20.26, 43.35], [3.65, 21.68, 43.35], [3.65, 1.12, 41.3], [1.73, 18.95, 41.3], [1.73, 20.25, 39.24], [3.65, 21.68, 39.24], [3.65, 1.12, 37.19], [1.73, 2.55, 37.19], [1.73, 20.25, 35.13], [3.65, 21.68, 35.13], [3.65, 1.12, 33.07], [1.73, 18.95, 33.07], [1.77, 20.24, 31.01], [3.69, 21.66, 31.05], [3.71, 1.05, 28.98], [1.78, 2.49, 29.07], [2.16, 20.12, 26.69], [0.23, 21.59, 26.97], [1.74, 19.29, 48.64], [3.65, 0.79, 48.64], [1.74, 14.8, 47.45], [3.65, 16.22, 47.45], [3.65, 17.52, 45.4], [1.74, 18.96, 45.4], [1.74, 14.79, 43.35], [3.65, 16.22, 43.35], [3.65, 17.52, 41.3], [1.73, 13.48, 41.3], [1.73, 14.79, 39.24], [3.65, 16.22, 39.24], [3.65, 17.52, 37.19], [1.73, 18.95, 37.19], [1.73, 14.79, 35.13], [3.65, 16.22, 35.13], [3.65, 17.52, 33.07], [1.73, 13.48, 33.07], [1.76, 14.81, 31.01], [3.68, 16.25, 31.01], [3.76, 17.56, 28.95], [1.85, 19.03, 28.89], [1.77, 14.51, 26.77], [3.71, 16.01, 27.08], [1.74, 13.83, 48.64], [3.65, 17.18, 48.64]], "largest_force_eV_per_A": 0.064}, "notes_on_the_results": {"warnings": ["Alone, the slab of Ge has states deep in its gap, as a face that isn't fully reconstructed does. Its bare levels, the dipole and the work may therefore be far from a real surface's, and so may the line-up where the crystals hardly bond.", "The joined cell has next to no gap in r²SCAN, so the offsets depend on how the states there are filled.", "The joined cell has rearranged, moving an atom of H in SrH₂ by 2.6 Å, and another search could end elsewhere."]}, "run_times": ["structure search with the learned potential PET-MAD and D3 (204 atoms): 454 s on 16 vCPUs (AMD EPYC).", "r²SCAN+rVV10 potentials and edges of a bulk crystal in our DFT code, 2 runs (2 to 12 atoms): 3 to 6 s each on 16 vCPUs (AMD EPYC, Intel Xeon).", "HSE06 band edges of a bulk crystal in our DFT code, 2 runs (2 to 12 atoms): 4 to 5 s each on 16 vCPUs (AMD EPYC).", "r²SCAN+rVV10 relaxation of a slab in our DFT code, 3 runs (96 to 204 atoms): 119 to 888 s each on 16 vCPUs (Intel Xeon).", "r²SCAN+rVV10 single point of a slab in our DFT code (204 atoms): 160 s on 60 vCPUs (AMD EPYC).", "r²SCAN+rVV10 single point of a slab in our DFT code, 2 runs (96 to 108 atoms): 59 to 161 s each on 16 vCPUs (AMD EPYC, Intel Xeon)."]}